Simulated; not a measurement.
{"formula": "SrSO3", "space_group": "Pnma", "property": "Bader charges", "method": {"name": "r²SCAN, with Bader's analysis of the density", "program": "our DFT code", "known_error": "In our tests on over 100 crystals, our DFT code's and VASP's mean charges of an element differed by 0.01 e in the median, and by about 0.3 e at most, in perchlorates, where our DFT code's match a calculation with all the electrons."}, "notes": ["A Bader charge is not an oxidation state: in a salt it's usually smaller, and in an alloy it also counts how the atoms share the space.", "Our own script averages the atoms' charges, and gives any maximum of the density on a bond between two like atoms of a non-metal or metalloid to those atoms.", "The remaining notes are on the crystal's structure and ground state.", "The gap in r²SCAN is typically 20 to 30% too narrow, by our tests."], "caution": "The crystal's structure or ground state is in some doubt; see the notes after the results.", "values": {"mean_charges_e": {"Sr": 1.69, "S": 2.59, "O": -1.43}, "mean_basin_volumes_Å3": {"Sr": 16.6, "S": 10.1, "O": 14.7}}, "structure": {"cell": {"a": 12.094, "b": 5.272, "c": 4.437}, "sites": [["Sr", "4c", 0.1388, 0.25, 0.0525], ["S", "4c", 0.4143, 0.25, 0.0083], ["O", "4c", 0.4377, 0.25, 0.6676], ["O", "8d", 0.1621, 0.5212, 0.5554]], "relaxed_in": "r²SCAN", "starting_structure": "a guess, made by putting other elements into another crystal's structure, and relaxing or resizing it with learned potentials"}, "ground_state": {"method": "r²SCAN", "program": "our DFT code", "energy_above_hull_meV_per_atom": 71, "magnetic_order": "none"}, "notes_on_the_results": {"notes": ["The remaining notes are on the crystal's structure and ground state.", "Only estimates put some other structures of this formula higher, so one may still be lower. They rest partly on a stored DFT result in ABINIT's r²SCAN, shifted by a fit to the scale of our DFT code's r²SCAN, and partly on a structure that a learned potential relaxed, and DFT didn't."]}, "run_times": {"this_property": ["Our DFT code, r²SCAN single point with Bader charges (20 atoms, 189 k-points): 10 s on 16 vCPUs (AMD EPYC)."]}}